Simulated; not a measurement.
{"series": "Re clusters on bare α-Al₂O₃(0001)", "what_changes": "the number of atoms", "about": "These values are gathered from the members' own records, and the series may have further members that aren't given here. A pair of members is compared in the methods that have both. The methods disagree on it if two put it in opposite orders, each by more than any stated margin, and it's otherwise too close to tell if one is within that margin. Signs are counted likewise. A percentage is null where the mean size is within the margin. Agreement between methods doesn't show that they're right.", "quantities": [{"quantity": "heaped less flat, for the whole cluster (positive if flat is lower), in eV", "methods_and_checks": ["Slab DFT in our DFT code, on the lowest flat and heaped clusters that a search with learned potentials and DFT found. Each semilocal method relaxed those, and any hybrid's or VASP's values are single points. A positive binding is a gain. One that breaks or much stretches a bond of the slab counts as reacted, and is used only where no other was found, or where most clusters react. A cluster is heaped if an atom sits on top of others, or stands over 1.2 Å above one and clearly further from the slab, so an upright one counts. Any other is called flat, and can be tilted, puckered or even three-dimensional. Either may be a saddle. This method missed our own marks against measurements. In r²SCAN+rVV10, dimers' binding on metals had a median error of 47% (0.09 eV; always guessing the measured median gives 34%), too strong in 6 of 14, with the right sign in 10 of 11 changes over 0.1 eV. Lone atoms' binding, nearly all on metals, had a median error of 26% (0.53 eV; always guessing the measured median gives 15%), too strong in 21 of 26, with the right sign in 48 of 62 changes over 0.1 eV. Whether the flat cluster of six is the lower gave the observed wetting in 50 of 59 pairs, and wrongly said 'wets' in 9 and 'does not wet' in 0, while guessing that metals alone are wetted gets 50. No nitride, silica or passivated face was among these. The search can miss a form's lowest cluster, and the slab, its mesh or a sheet's cell can be too small. A search of twice the effort from another seed, on 25 random pairs whose surface mostly stays intact, ended over 0.1 eV lower for 8 of 129 structures and as much higher for 1 (by at most 1.2 eV, or 11% of that one's binding against free atoms). It found 6 forms that the first hadn't, and missed 3. With a denser mesh (and a metal one layer thicker) or a wider sheet, the binding per atom of 12 clusters of four against free atoms moved by at most 0.09 eV (2%). Heaped less flat moved by at most 0.11 eV (10% of its mean size), but for one case whose new search missed the lowest heap, by 2.0 eV."], "members": [{"member": "2 atoms", "note": "Its flat form's atoms differ in height by 1.4 Å, so that form isn't a level layer. Its own record lists doubts.", "r²SCAN+rVV10": 0.78, "PBEsol": 0.77, "rev-vdW-DF2": 0.74, "HSE06+D3(BJ)": 0.81}, {"member": "3 atoms", "note": "Its own record lists doubts.", "r²SCAN+rVV10": 0.35, "PBEsol": 0.14, "rev-vdW-DF2": 0.06}, {"member": "4 atoms", "note": "Its flat form's atoms differ in height by 1.5 Å, so that form isn't a level layer. Its own record lists doubts.", "r²SCAN+rVV10": 0.38, "PBEsol": -0.16, "rev-vdW-DF2": -0.28, "HSE06+D3(BJ)": 0.36}, {"member": "5 atoms", "note": "Its flat form's atoms differ in height by 1.5 Å, so that form isn't a level layer. Its own record lists doubts.", "r²SCAN+rVV10": -0.27, "PBEsol": -0.7, "rev-vdW-DF2": -0.63}, {"member": "6 atoms", "note": "Its flat form's atoms differ in height by 1.5 Å, so that form isn't a level layer.", "r²SCAN+rVV10": 0.55, "PBEsol": 0.4, "rev-vdW-DF2": 0.61, "HSE06+D3(BJ)": 0.89}], "agreement": {"margin": 0.05, "all methods": {"on_each_member's_sign": {"agree": 4, "disagree": 1}, "on_each_pair's_order": {"agree": 8, "disagree": 1, "too_close_to_tell": 1}}, "PBEsol against r²SCAN+rVV10": {"on_each_member's_sign": {"agree": 4, "disagree": 1}, "on_each_pair's_order": {"agree": 9, "disagree": 0, "too_close_to_tell": 1}, "mean_difference": -0.268, "mean_absolute_difference_as_percent_of_the_mean_size": 57.5, "mean_absolute_difference_in_changes_between_members_as_percent_of_their_mean_size": 58.3}, "rev-vdW-DF2 against r²SCAN+rVV10": {"on_each_member's_sign": {"agree": 4, "disagree": 1}, "on_each_pair's_order": {"agree": 9, "disagree": 0, "too_close_to_tell": 1}, "mean_difference": -0.258, "mean_absolute_difference_as_percent_of_the_mean_size": 60.5, "mean_absolute_difference_in_changes_between_members_as_percent_of_their_mean_size": 76.5}, "HSE06+D3(BJ) against r²SCAN+rVV10": {"on_each_member's_sign": {"agree": 3, "disagree": 0}, "on_each_pair's_order": {"agree": 2, "disagree": 1}, "mean_difference": 0.117, "mean_absolute_difference_as_percent_of_the_mean_size": 22.8, "mean_absolute_difference_in_changes_between_members_as_percent_of_their_mean_size": 90.0}}}, {"quantity": "binding of the last atom, against a lone adatom, in eV", "methods_and_checks": ["Slab DFT in our DFT code, on the lowest flat and heaped clusters that a search with learned potentials and DFT found. Each semilocal method relaxed those, and any hybrid's or VASP's values are single points. A positive binding is a gain. One that breaks or much stretches a bond of the slab counts as reacted, and is used only where no other was found, or where most clusters react. A cluster is heaped if an atom sits on top of others, or stands over 1.2 Å above one and clearly further from the slab, so an upright one counts. Any other is called flat, and can be tilted, puckered or even three-dimensional. Either may be a saddle. This method missed our own marks against measurements. In r²SCAN+rVV10, dimers' binding on metals had a median error of 47% (0.09 eV; always guessing the measured median gives 34%), too strong in 6 of 14, with the right sign in 10 of 11 changes over 0.1 eV. Lone atoms' binding, nearly all on metals, had a median error of 26% (0.53 eV; always guessing the measured median gives 15%), too strong in 21 of 26, with the right sign in 48 of 62 changes over 0.1 eV. Whether the flat cluster of six is the lower gave the observed wetting in 50 of 59 pairs, and wrongly said 'wets' in 9 and 'does not wet' in 0, while guessing that metals alone are wetted gets 50. No nitride, silica or passivated face was among these. The search can miss a form's lowest cluster, and the slab, its mesh or a sheet's cell can be too small. A search of twice the effort from another seed, on 25 random pairs whose surface mostly stays intact, ended over 0.1 eV lower for 8 of 129 structures and as much higher for 1 (by at most 1.2 eV, or 11% of that one's binding against free atoms). It found 6 forms that the first hadn't, and missed 3. With a denser mesh (and a metal one layer thicker) or a wider sheet, the binding per atom of 12 clusters of four against free atoms moved by at most 0.09 eV (2%). Heaped less flat moved by at most 0.11 eV (10% of its mean size), but for one case whose new search missed the lowest heap, by 2.0 eV."], "members": [{"member": "2 atoms", "note": "Its flat form's atoms differ in height by 1.4 Å, so that form isn't a level layer. Its own record lists doubts.", "r²SCAN+rVV10": 3.87, "PBEsol": 5.43, "rev-vdW-DF2": 5.04, "HSE06+D3(BJ)": 3.31}, {"member": "3 atoms", "note": "Its own record lists doubts.", "r²SCAN+rVV10": 3.41, "PBEsol": 4.53, "rev-vdW-DF2": 4.06}, {"member": "4 atoms", "note": "Its flat form's atoms differ in height by 1.5 Å, so that form isn't a level layer. Its own record lists doubts.", "r²SCAN+rVV10": 4.11, "PBEsol": 5.17, "rev-vdW-DF2": 4.97}, {"member": "5 atoms", "note": "Its flat form's atoms differ in height by 1.5 Å, so that form isn't a level layer. Its own record lists doubts.", "r²SCAN+rVV10": 4.2, "PBEsol": 5.57, "rev-vdW-DF2": 4.95}, {"member": "6 atoms", "note": "Its flat form's atoms differ in height by 1.5 Å, so that form isn't a level layer.", "r²SCAN+rVV10": 4.97, "PBEsol": 5.84, "rev-vdW-DF2": 5.57}], "agreement": {"margin": 0.05, "all methods": {"on_each_member's_sign": {"agree": 5, "disagree": 0}, "on_each_pair's_order": {"agree": 7, "disagree": 2, "too_close_to_tell": 1}}, "PBEsol against r²SCAN+rVV10": {"on_each_member's_sign": {"agree": 5, "disagree": 0}, "on_each_pair's_order": {"agree": 9, "disagree": 1}, "mean_difference": 1.2, "mean_absolute_difference_as_percent_of_the_mean_size": 29.1, "mean_absolute_difference_in_changes_between_members_as_percent_of_their_mean_size": 49.0}, "rev-vdW-DF2 against r²SCAN+rVV10": {"on_each_member's_sign": {"agree": 5, "disagree": 0}, "on_each_pair's_order": {"agree": 7, "disagree": 2, "too_close_to_tell": 1}, "mean_difference": 0.806, "mean_absolute_difference_as_percent_of_the_mean_size": 19.6, "mean_absolute_difference_in_changes_between_members_as_percent_of_their_mean_size": 39.1}}}, {"quantity": "energy per atom over the bulk metal, in eV", "methods_and_checks": ["Slab DFT in our DFT code, on the lowest flat and heaped clusters that a search with learned potentials and DFT found. Each semilocal method relaxed those, and any hybrid's or VASP's values are single points. A positive binding is a gain. One that breaks or much stretches a bond of the slab counts as reacted, and is used only where no other was found, or where most clusters react. A cluster is heaped if an atom sits on top of others, or stands over 1.2 Å above one and clearly further from the slab, so an upright one counts. Any other is called flat, and can be tilted, puckered or even three-dimensional. Either may be a saddle. This method missed our own marks against measurements. In r²SCAN+rVV10, dimers' binding on metals had a median error of 47% (0.09 eV; always guessing the measured median gives 34%), too strong in 6 of 14, with the right sign in 10 of 11 changes over 0.1 eV. Lone atoms' binding, nearly all on metals, had a median error of 26% (0.53 eV; always guessing the measured median gives 15%), too strong in 21 of 26, with the right sign in 48 of 62 changes over 0.1 eV. Whether the flat cluster of six is the lower gave the observed wetting in 50 of 59 pairs, and wrongly said 'wets' in 9 and 'does not wet' in 0, while guessing that metals alone are wetted gets 50. No nitride, silica or passivated face was among these. The search can miss a form's lowest cluster, and the slab, its mesh or a sheet's cell can be too small. A search of twice the effort from another seed, on 25 random pairs whose surface mostly stays intact, ended over 0.1 eV lower for 8 of 129 structures and as much higher for 1 (by at most 1.2 eV, or 11% of that one's binding against free atoms). It found 6 forms that the first hadn't, and missed 3. With a denser mesh (and a metal one layer thicker) or a wider sheet, the binding per atom of 12 clusters of four against free atoms moved by at most 0.09 eV (2%). Heaped less flat moved by at most 0.11 eV (10% of its mean size), but for one case whose new search missed the lowest heap, by 2.0 eV."], "members": [{"member": "2 atoms", "note": "Its flat form's atoms differ in height by 1.4 Å, so that form isn't a level layer. Its own record lists doubts.", "r²SCAN+rVV10": 4.33, "PBEsol": 4.59, "rev-vdW-DF2": 4.25}, {"member": "3 atoms", "note": "Its own record lists doubts.", "r²SCAN+rVV10": 3.83, "PBEsol": 3.98, "rev-vdW-DF2": 3.74}, {"member": "4 atoms", "note": "Its flat form's atoms differ in height by 1.5 Å, so that form isn't a level layer. Its own record lists doubts.", "r²SCAN+rVV10": 3.41, "PBEsol": 3.52, "rev-vdW-DF2": 3.26}, {"member": "5 atoms", "note": "Its flat form's atoms differ in height by 1.5 Å, so that form isn't a level layer. Its own record lists doubts.", "r²SCAN+rVV10": 3.15, "PBEsol": 3.16, "rev-vdW-DF2": 2.97}, {"member": "6 atoms", "note": "Its flat form's atoms differ in height by 1.5 Å, so that form isn't a level layer.", "r²SCAN+rVV10": 2.84, "PBEsol": 2.88, "rev-vdW-DF2": 2.68}], "agreement": {"margin": 0.04, "all methods": {"on_each_member's_sign": {"agree": 5, "disagree": 0}, "on_each_pair's_order": {"agree": 10, "disagree": 0}}, "PBEsol against r²SCAN+rVV10": {"on_each_member's_sign": {"agree": 5, "disagree": 0}, "on_each_pair's_order": {"agree": 10, "disagree": 0}, "mean_difference": 0.114, "mean_absolute_difference_as_percent_of_the_mean_size": 3.2, "mean_absolute_difference_in_changes_between_members_as_percent_of_their_mean_size": 16.7}, "rev-vdW-DF2 against r²SCAN+rVV10": {"on_each_member's_sign": {"agree": 5, "disagree": 0}, "on_each_pair's_order": {"agree": 10, "disagree": 0}, "mean_difference": -0.132, "mean_absolute_difference_as_percent_of_the_mean_size": 3.8, "mean_absolute_difference_in_changes_between_members_as_percent_of_their_mean_size": 7.4}}}]}